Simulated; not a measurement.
{"series": "Ordered monolayers: R = dodecyl; bare Ag(111); 4.63 molecules per nm²", "what_changes": "the head", "about": "These values are gathered from the members' own records, and the series may have further members that aren't given here. A pair of members is compared in the methods that have both. The methods disagree on it if two put it in opposite orders, each by more than any stated margin, and it's otherwise too close to tell if one is within that margin. Signs are counted likewise. A percentage is null where the mean size is within the margin. Agreement between methods doesn't show that they're right.", "quantities": [{"quantity": "the energy of the equation, per molecule, in eV", "methods_and_checks": ["Plane-wave PAW DFT in VASP 6.6.1, at 0 K with no vibrations. rev-vdW-DF2 relaxed the structures, and r²SCAN+rVV10, optB88-vdW and BEEF-vdW are single points on those. These calculations missed our marks against measured monolayers, as their changes of work function are off by 69 to 87%, mostly too negative, and their energies are unchecked. A second, harder search of 55 random layers found a packing over 0.1 eV lower for 3 of them, by up to 0.3 eV (16%). It moved their changes of work function, which depend strongly on the packing, by about 0.14 eV (12%) on average, and by up to 1.6 eV."], "members": [{"member": "R–COOH → RCOO* + ½ H₂", "rev-vdW-DF2": -1.14, "r²SCAN+rVV10": -1.38, "optB88-vdW": -1.67, "BEEF-vdW": -0.75}, {"member": "R–C≡CH → RCC* + ½ H₂", "rev-vdW-DF2": -1.02, "r²SCAN+rVV10": -1.2, "optB88-vdW": -1.43, "BEEF-vdW": -0.41}, {"member": "R–NH₂ → RNH₂*", "rev-vdW-DF2": -1.37, "r²SCAN+rVV10": -1.48, "optB88-vdW": -1.82, "BEEF-vdW": -0.92}, {"member": "R–OH → RO* + ½ H₂", "rev-vdW-DF2": -0.7, "r²SCAN+rVV10": -0.89, "optB88-vdW": -1.19, "BEEF-vdW": -0.27}, {"member": "R–PO(OH)₂ → RPO₃* + H₂", "note": "This layer is overcrowded: in rev-vdW-DF2 that of 3.47 per nm², at -0.79 eV a molecule, is lower even per area.", "rev-vdW-DF2": -0.49, "r²SCAN+rVV10": -0.89, "optB88-vdW": -1.11, "BEEF-vdW": 0.11}, {"member": "R–PO(OH)₂ → RPO₃H* + ½ H₂", "rev-vdW-DF2": -1.96, "r²SCAN+rVV10": -2.29, "optB88-vdW": -2.54, "BEEF-vdW": -1.31}, {"member": "R–SH → RS* + ½ H₂", "rev-vdW-DF2": -1.64, "r²SCAN+rVV10": -1.8, "optB88-vdW": -2.07, "BEEF-vdW": -1.07}, {"member": "R–SO₃H → RSO₃* + ½ H₂", "rev-vdW-DF2": -1.73, "r²SCAN+rVV10": -2.08, "optB88-vdW": -2.3, "BEEF-vdW": -1.23}], "agreement": {"margin": 0.1, "all methods": {"on_each_member's_sign": {"agree": 7, "disagree": 1}, "on_each_pair's_order": {"agree": 24, "disagree": 0, "too_close_to_tell": 4}}, "r²SCAN+rVV10 against rev-vdW-DF2": {"on_each_member's_sign": {"agree": 8, "disagree": 0}, "on_each_pair's_order": {"agree": 25, "disagree": 0, "too_close_to_tell": 3}, "mean_difference": -0.245, "mean_absolute_difference_as_percent_of_the_mean_size": 19.5, "mean_absolute_difference_in_changes_between_members_as_percent_of_their_mean_size": 19.9}, "optB88-vdW against rev-vdW-DF2": {"on_each_member's_sign": {"agree": 8, "disagree": 0}, "on_each_pair's_order": {"agree": 26, "disagree": 0, "too_close_to_tell": 2}, "mean_difference": -0.51, "mean_absolute_difference_as_percent_of_the_mean_size": 40.6, "mean_absolute_difference_in_changes_between_members_as_percent_of_their_mean_size": 14.9}, "BEEF-vdW against rev-vdW-DF2": {"on_each_member's_sign": {"agree": 7, "disagree": 1}, "on_each_pair's_order": {"agree": 26, "disagree": 0, "too_close_to_tell": 2}, "mean_difference": 0.525, "mean_absolute_difference_as_percent_of_the_mean_size": 41.8, "mean_absolute_difference_in_changes_between_members_as_percent_of_their_mean_size": 18.5}}}, {"quantity": "the change of work function, in eV", "methods_and_checks": ["Plane-wave PAW DFT in VASP 6.6.1, at 0 K with no vibrations. rev-vdW-DF2 relaxed the structures, and r²SCAN+rVV10, optB88-vdW and BEEF-vdW are single points on those. These calculations missed our marks against measured monolayers, as their changes of work function are off by 69 to 87%, mostly too negative, and their energies are unchecked. A second, harder search of 55 random layers found a packing over 0.1 eV lower for 3 of them, by up to 0.3 eV (16%). It moved their changes of work function, which depend strongly on the packing, by about 0.14 eV (12%) on average, and by up to 1.6 eV."], "members": [{"member": "R–COOH → RCOO* + ½ H₂", "rev-vdW-DF2": -0.62, "r²SCAN+rVV10": -0.54, "optB88-vdW": -0.61, "BEEF-vdW": -0.39}, {"member": "R–C≡CH → RCC* + ½ H₂", "rev-vdW-DF2": -1.59, "r²SCAN+rVV10": -1.59, "optB88-vdW": -1.59, "BEEF-vdW": -1.41}, {"member": "R–NH₂ → RNH₂*", "rev-vdW-DF2": -2.45, "r²SCAN+rVV10": -2.47, "optB88-vdW": -2.49, "BEEF-vdW": -2.36}, {"member": "R–OH → RO* + ½ H₂", "rev-vdW-DF2": -0.87, "r²SCAN+rVV10": -0.79, "optB88-vdW": -0.86, "BEEF-vdW": -0.67}, {"member": "R–PO(OH)₂ → RPO₃* + H₂", "note": "This layer is overcrowded: in rev-vdW-DF2 that of 3.47 per nm², at -0.79 eV a molecule, is lower even per area.", "rev-vdW-DF2": 0.45, "r²SCAN+rVV10": 0.7, "optB88-vdW": 0.48, "BEEF-vdW": 0.77}, {"member": "R–PO(OH)₂ → RPO₃H* + ½ H₂", "rev-vdW-DF2": -0.81, "r²SCAN+rVV10": -0.72, "optB88-vdW": -0.78, "BEEF-vdW": -0.57}, {"member": "R–SH → RS* + ½ H₂", "rev-vdW-DF2": -0.58, "r²SCAN+rVV10": -0.47, "optB88-vdW": -0.57, "BEEF-vdW": -0.35}, {"member": "R–SO₃H → RSO₃* + ½ H₂", "rev-vdW-DF2": -1.12, "r²SCAN+rVV10": -1.05, "optB88-vdW": -1.12, "BEEF-vdW": -0.87}], "agreement": {"margin": 0.3, "all methods": {"on_each_member's_sign": {"agree": 8, "disagree": 0}, "on_each_pair's_order": {"agree": 20, "disagree": 0, "too_close_to_tell": 8}}, "r²SCAN+rVV10 against rev-vdW-DF2": {"on_each_member's_sign": {"agree": 8, "disagree": 0}, "on_each_pair's_order": {"agree": 21, "disagree": 0, "too_close_to_tell": 7}, "mean_difference": 0.0825, "mean_absolute_difference_as_percent_of_the_mean_size": 8.2, "mean_absolute_difference_in_changes_between_members_as_percent_of_their_mean_size": 9.3}, "optB88-vdW against rev-vdW-DF2": {"on_each_member's_sign": {"agree": 8, "disagree": 0}, "on_each_pair's_order": {"agree": 21, "disagree": 0, "too_close_to_tell": 7}, "mean_difference": 0.00625, "mean_absolute_difference_as_percent_of_the_mean_size": 1.5, "mean_absolute_difference_in_changes_between_members_as_percent_of_their_mean_size": 2.5}, "BEEF-vdW against rev-vdW-DF2": {"on_each_member's_sign": {"agree": 8, "disagree": 0}, "on_each_pair's_order": {"agree": 20, "disagree": 0, "too_close_to_tell": 8}, "mean_difference": 0.218, "mean_absolute_difference_as_percent_of_the_mean_size": 20.5, "mean_absolute_difference_in_changes_between_members_as_percent_of_their_mean_size": 7.7}}}]}